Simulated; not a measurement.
{"film": "amorphous In–Ga–Zn oxide (In:Ga:Zn = 1:2:1)", "defect": "an oxygen vacancy", "series": "Oxygen vacancies in amorphous In–Ga–Zn oxide (In:Ga:Zn = 1:2:1), from site to site", "method": "Plane-wave PAW DFT in our DFT code, at the one k-point (¼, ¼, ¼) and at the film's own fixed lattice. r²SCAN found the structures, with the middle of a smooth cutoff at 330 eV in the searches and then at 540 eV. HSE06, DD-PBE0 and HISS are single points at those structures, at 510 eV. DD-PBE0 has 1/ε∞ = 0.287 of exact exchange, by the film's calculated ε∞, and HISS is a double range-separated hybrid. An even number of electrons was relaxed without spin, and then tested for a lower magnetic state in r²SCAN, but in the hybrids only at saddles with a narrow gap. \"HSE06, relaxed\" is no single point, but has each structure converged again in HSE06. At each charge DFT relaxed starting structures about the site, and for a full shell that stayed there a learned potential proposed more. The lowest form at the site was taken, which needn't be the lowest in the cell. Where hops were searched, it then settled, step by step, into any lower minimum that it reaches with its electrons kept, either over less than 0.2 eV or, if that minimum is no hop away, by a way no higher than its lowest hop. Values are for the settled form unless they say otherwise. A vacancy lies at that O site of the perfect film which is left over when all O are matched to those by the least movement, so it can move while trapped electrons stay on some of the same metals. An ionised one often settles at another site, and its main level then includes that move. Annealing, which wasn't done, would let an ionised one find lower sites and the glass close up further about it, and so raise its levels. A hop moves an O or H by over 1.5 Å to another site, or changes what an H is bonded to. It keeps any trapped electrons at every minimum and saddle on its way, and in r²SCAN has a barrier back of at least 0.15 eV. Its barrier is r²SCAN's highest saddle over the start, with no zero-point energy or correction for images. Where it has several, those within 0.1 eV of that one were tested too, and some lower ones, as where its prefactor is large. Its rate adds the waiting time over any of them that lengthens the wait by a quarter or more in some method. An untested one may still be the slowest. A rate is along that one way, and counts no time in any minimum but the start. A hop's end may fall further. A single hop may be undone, so these aren't the activation energies of diffusion. Climbing-image nudged elastic bands (NEBs) ran towards the likeliest neighbouring minima. A saddle was sought at each hump, and any that converged was relaxed down both sides, until saddles, or NEBs with no hump, joined the two ends, or a few rounds had run. The lowest hops found are given, with each sort of end in turn. Rates are from harmonic transition-state theory with quantum modes and no thermal expansion, times Skodje and Truhlar's tunnelling factor for a parabolic barrier. A prefactor is one saddle's rate divided by exp(−barrier/kT), so it includes the zero-point energy, which the barrier leaves out. Every method's rate has r²SCAN's prefactor, in which any other mode within 15 cm⁻¹ of zero counts as 15. The modes are the whole cell's, at the lower cutoff. Structures and charges are r²SCAN's. In, Ga and Zn count as bonded to O within 2.65, 2.35 and 2.5 Å, and to H within 2.45, 2.2 and 2.25. A bond to O is broken or made if it passes that by 0.15 Å on both sides. Coordinates are in Å from the O, the vacant site, the H or the middle of two H.", "film's_making": "The film is modelled by 8 cubic, periodic and stoichiometric cells of 171 atoms, with no surface and no hydrogen of their own. A learned potential cooled each from a melt, at 10 K/ps from 1,900 to 700 K, at no pressure. r²SCAN relaxed the cells to zero pressure, though a cube keeps a shear stress of about 1 GPa, and aged them: it put a vacancy (neutral, and +2) or a proton at each O, or a hydride beside each metal atom, relaxed, undid that and relaxed again, and kept any form that was over 0.04 eV lower with no O–O or metal–metal bond. A wider search can still find lower ones. A sputtered or ALD film isn't made so, and its structure may differ.", "known_errors": "At 34 sites r²SCAN's search was repeated with twice the effort and another seed. Of their 50 lowest barriers, 37 stayed within 0.05 eV. The rest moved by a median of 24%, and three several-fold, mostly as the defect began in another form. At the full cutoff and with opposite finite differences, 12 hops' r²SCAN prefactors moved by 0.08 of a decade (root mean square; 20%), but the harmonic approximation itself wasn't tested. Converged again in cells eight times as large, in r²SCAN at the lower cutoff, 61 barriers moved by 0.10 eV (root mean square; 12% of their mean), and most where the defect rearranges the film widely. Nine more had saddles whose filled level lay over r²SCAN's conduction edge or within 0.3 eV of it, and at least four of those ionised. Even with their electrons kept at the defect, the nine fell by 25% on average (17% in HSE06 at those structures), and two by over 75%. At the same structures, 31 r²SCAN barriers differed in VASP by 0.05 eV (root mean square; 6%). Against the RPA at the same structures, 36 barriers of defects with H were on average 12% lower in r²SCAN, and 7 to 8% in HSE06 and DD-PBE0, while HISS's scattered by 12%. For 24 of bare vacancies, the root mean square difference was 5% in HSE06 and DD-PBE0, 10% in r²SCAN and 14% in HISS. ", "lab_check": "We found no measured barrier or rate that is known to be this defect's, so these values are unchecked. Models of films' anneals and transistors' drift that were built on like calculations have missed their tests against measurements.", "cell": {"atoms": "In18 Ga36 Zn18 O99", "side_Å": 13.03, "film's_density_g/cm³": 5.66}, "site": "cell 5, site 161 (InGaZn), an O that was chosen at random, apart from its cell's others, but its defect then led to a lower form of the cell, in which it needn't be a typical one", "charges": [{"charge": "+2", "start": {"vacant_O_site_in_the_perfect_film": {"its_metals_(and_how_many_O_each_has)": "Ga at 1.83 Å (4 O), Zn at 1.95 Å (4 O), In at 2.03 Å (5 O)", "Bader_charge_e": -1.27, "electron's_potential_energy_over_the_mean_at_O_eV": 0.04}}, "search": "9 relaxations at neighbouring places, 16 NEBs and 19 saddles", "hops": [{"hop": "the vacancy moves", "saddles_on_the_way": 1, "film's_change": {"furthest_move": "O by 2.07 Å", "move_over_0.5_Å": "1 O, 1 Zn and 1 Ga", "bonds_broken": "1 Ga–O and 2 Zn–O", "bonds_made": "1 Ga–O and 1 Zn–O"}, "saddle": {"its_unstable_mode_moves_most": "O", "moving_O's_metals": "Zn at 1.80 Å (3 O), In at 1.96 Å (4 O)", "atoms_within_3.5_Å_of_the_moving_O_xyz": "O 0.00 0.00 0.00; Zn -0.18 -1.29 1.24; In 0.18 -0.15 -1.94; O 2.24 0.42 -2.21; O 1.20 -2.68 1.45; Ga -3.23 0.53 -0.34; O -1.58 -1.71 2.35; Zn 3.15 0.99 -0.39; O -2.45 2.10 -0.88; O -0.87 1.11 -3.09; O -0.30 3.05 1.54; O -2.99 0.96 1.45; O -0.33 0.48 3.44", "imaginary_wavenumber_cm⁻¹": 120}, "end": {"metals_about_the_emptied_site": "InGaZn2"}, "end_over_the_start_eV": {"r²SCAN": -0.81, "HSE06": -0.94, "DD-PBE0": -0.98, "HISS": -1.11, "HSE06, relaxed": -0.93}, "barrier_eV": {"r²SCAN": 0.4, "HSE06": 0.33, "DD-PBE0": 0.31, "HISS": 0.25, "HSE06, relaxed": 0.33}, "barrier's_range_across_methods": {"eV": 0.15, "percent_of_their_mean": 46}, "zero-point_change_eV": 0.02, "rates": {"100 °C": {"prefactor_THz": 1.7, "log10_of_the_rate_per_second": {"r²SCAN": 6.8, "HSE06": 7.8, "DD-PBE0": 8.0, "HISS": 8.8, "HSE06, relaxed": 7.8}, "range_in_decades": 2.0}, "250 °C": {"prefactor_THz": 2.1, "log10_of_the_rate_per_second": {"r²SCAN": 8.4, "HSE06": 9.1, "DD-PBE0": 9.3, "HISS": 9.9, "HSE06, relaxed": 9.1}, "range_in_decades": 1.4}, "400 °C": {"prefactor_THz": 2.2, "log10_of_the_rate_per_second": {"r²SCAN": 9.3, "HSE06": 9.9, "DD-PBE0": 10.0, "HISS": 10.4, "HSE06, relaxed": 9.9}, "range_in_decades": 1.1}}}, {"hop": "the vacancy moves", "saddles_on_the_way": 3, "film's_change": {"furthest_move": "O by 2.47 Å", "move_over_0.5_Å": "3 O, 3 Ga and 1 In", "bonds_broken": "2 In–O and 3 Ga–O", "bonds_made": "1 In–O, 3 Ga–O and 1 Zn–O"}, "saddle": {"its_unstable_mode_moves_most": "O", "moving_O's_metals": "Ga at 1.82 Å (4 O), Zn at 1.86 Å (4 O), In at 2.61 Å (6 O)", "atoms_within_3.5_Å_of_the_moving_O_xyz": "O 0.00 0.00 0.00; Ga -1.11 1.18 -0.84; Zn 1.71 -0.04 0.73; In -0.90 0.68 2.36; O -1.56 2.05 0.79; O -2.47 -0.52 1.44; O 1.34 1.18 2.45; Ga -1.80 -2.19 1.39; O -2.26 0.56 -2.15; O -0.78 -3.08 0.18; O -0.52 2.87 -1.44; O 3.16 0.57 -0.53; O 2.73 -1.72 0.68; In 2.19 0.71 -2.41", "imaginary_wavenumber_cm⁻¹": 134}, "end": {"metals_about_the_emptied_site": "InGaZn"}, "end_over_the_start_eV": {"r²SCAN": -0.79, "HSE06": -0.84, "DD-PBE0": -0.84, "HISS": -0.8, "HSE06, relaxed": -0.84}, "barrier_eV": {"r²SCAN": 0.5, "HSE06": 0.54, "DD-PBE0": 0.57, "HISS": 0.69, "HSE06, relaxed": 0.54}, "barrier's_range_across_methods": {"eV": 0.19, "percent_of_their_mean": 33}, "zero-point_change_eV": -0.04, "rates": {"100 °C": {"prefactor_THz": 9.6, "log10_of_the_rate_per_second": {"r²SCAN": 6.2, "HSE06": 5.7, "DD-PBE0": 5.3, "HISS": 3.7, "HSE06, relaxed": 5.7}, "range_in_decades": 2.5}, "250 °C": {"prefactor_THz": 7.8, "log10_of_the_rate_per_second": {"r²SCAN": 8.1, "HSE06": 7.7, "DD-PBE0": 7.4, "HISS": 6.3, "HSE06, relaxed": 7.7}, "range_in_decades": 1.8}, "400 °C": {"prefactor_THz": 7.2, "log10_of_the_rate_per_second": {"r²SCAN": 9.1, "HSE06": 8.8, "DD-PBE0": 8.6, "HISS": 7.7, "HSE06, relaxed": 8.8}, "range_in_decades": 1.4}}}, {"hop": "the vacancy moves", "saddles_on_the_way": 4, "film's_change": {"furthest_move": "O by 3.17 Å", "move_over_0.5_Å": "7 O, 5 Ga, 2 Zn and 2 In", "bonds_broken": "3 In–O, 4 Ga–O and 5 Zn–O", "bonds_made": "2 In–O, 3 Ga–O and 3 Zn–O"}, "saddle": {"its_unstable_mode_moves_most": "Ga", "moving_O's_metals": "Ga at 1.81 Å (4 O), In at 2.06 Å (5 O)", "atoms_within_3.5_Å_of_the_moving_O_xyz": "O 0.00 0.00 0.00; Ga -1.43 -0.86 0.71; In 1.53 -0.87 -1.07; Ga -0.48 1.51 -2.11; O 0.49 0.09 -2.60; O -1.86 0.40 2.06; O -0.61 -2.02 2.14; O -2.63 -1.36 -0.56; Zn 1.29 -1.69 2.16; O 2.71 -1.17 0.94; In -1.19 2.46 1.83; O 0.90 2.26 2.24", "imaginary_wavenumber_cm⁻¹": 124}, "end": {"metals_about_the_emptied_site": "InGa2"}, "end_over_the_start_eV": {"r²SCAN": -1.63, "HSE06": -1.77, "DD-PBE0": -1.8, "HISS": -1.96, "HSE06, relaxed": -1.77}, "barrier_eV": {"r²SCAN": 0.51, "HSE06": 0.6, "DD-PBE0": 0.66, "HISS": 0.83, "HSE06, relaxed": 0.6}, "barrier's_range_across_methods": {"eV": 0.32, "percent_of_their_mean": 50}, "zero-point_change_eV": -0.06, "rates": {"100 °C": {"prefactor_THz": 43.0, "log10_of_the_rate_per_second": {"r²SCAN": 6.8, "HSE06": 5.5, "DD-PBE0": 4.8, "HISS": 2.4, "HSE06, relaxed": 5.5}, "range_in_decades": 4.4}, "250 °C": {"prefactor_THz": 32.0, "log10_of_the_rate_per_second": {"r²SCAN": 8.6, "HSE06": 7.7, "DD-PBE0": 7.2, "HISS": 5.5, "HSE06, relaxed": 7.7}, "range_in_decades": 3.1}, "400 °C": {"prefactor_THz": 29.0, "log10_of_the_rate_per_second": {"r²SCAN": 9.7, "HSE06": 8.9, "DD-PBE0": 8.5, "HISS": 7.2, "HSE06, relaxed": 8.9}, "range_in_decades": 2.4}}}]}, {"charge": "0", "start": {"vacant_O_site_in_the_perfect_film": {"its_metals_(and_how_many_O_each_has)": "Ga at 1.83 Å (4 O), Zn at 1.95 Å (4 O), In at 2.03 Å (5 O)", "Bader_charge_e": -1.27, "electron's_potential_energy_over_the_mean_at_O_eV": 0.04}, "trapped_electrons": {"of_the_highest_filled_level": "In with 3 O has 17% (and gains 0.73 e), Ga with 3 O has 10% (and gains 0.43 e), Zn with 3 O has 8% (and gains 0.15 e)", "closest_of_those_metals": "In–Ga at 2.85 Å, against 3.31 in the perfect film"}}, "search": "10 relaxations at neighbouring places, 21 NEBs and 29 saddles", "ionising": "It can give electrons to the conduction band. In r²SCAN the lowest such way found has its top 1.59 eV over the start. That is only an upper bound, and has no rate, since the band lies well over its true edge at this k-point.", "hops": [{"hop": "the vacancy moves", "saddles_on_the_way": 4, "at_the_highest": "a rearrangement on the way", "film's_change": {"furthest_move": "O by 2.56 Å", "move_over_0.5_Å": "10 O, 2 In, 5 Zn and 1 Ga", "bonds_broken": "4 In–O, 3 Ga–O and 4 Zn–O", "bonds_made": "3 In–O, 3 Ga–O and 5 Zn–O"}, "saddle": {"its_unstable_mode_moves_most": "In", "moving_O's_metals": "Zn at 1.82 Å (3 O), Ga at 1.85 Å (4 O), In at 2.32 Å (6 O)", "atoms_within_3.5_Å_of_the_moving_O_xyz": "O 0.00 0.00 0.00; Zn 1.79 -0.27 -0.16; Ga -0.98 1.19 -1.03; In -0.81 0.58 2.09; O -1.52 2.06 0.58; O -2.36 -0.68 1.33; O 1.25 1.22 2.40; Ga -1.68 -2.36 1.27; O -2.01 0.54 -2.40; O -0.67 -3.17 -0.01; O -0.45 2.87 -1.68; O 2.72 -1.86 0.66", "imaginary_wavenumber_cm⁻¹": 37}, "end": {"trapped_electrons": {"of_the_highest_filled_level": "In with 3 O has 32% (and gains 0.88 e), In with 6 O has 9% (and gains 0.23 e)", "closest_of_those_metals": "In–In at 2.91 Å, against 5.55 in the perfect film"}, "metals_about_the_emptied_site": "InGaZn"}, "end_over_the_start_eV": {"r²SCAN": 0.21, "HSE06": 0.08, "DD-PBE0": 0.09, "HISS": 0.13, "HSE06, relaxed": 0.08}, "barrier_eV": {"r²SCAN": 0.89, "HSE06": 0.87, "DD-PBE0": 0.88, "HISS": 0.95, "HSE06, relaxed": 0.86}, "barrier's_range_across_methods": {"eV": 0.09, "percent_of_their_mean": 11}, "zero-point_change_eV": 0.0, "rates": {"100 °C": {"prefactor_THz": 19.0, "log10_of_the_rate_per_second": {"r²SCAN": 1.2, "HSE06": 1.6, "DD-PBE0": 1.3, "HISS": 0.4, "HSE06, relaxed": 1.7}, "range_in_decades": 1.3}, "250 °C": {"prefactor_THz": 21.0, "log10_of_the_rate_per_second": {"r²SCAN": 4.7, "HSE06": 5.0, "DD-PBE0": 4.8, "HISS": 4.1, "HSE06, relaxed": 5.0}, "range_in_decades": 0.9}, "400 °C": {"prefactor_THz": 22.0, "log10_of_the_rate_per_second": {"r²SCAN": 6.7, "HSE06": 6.9, "DD-PBE0": 6.7, "HISS": 6.2, "HSE06, relaxed": 6.9}, "range_in_decades": 0.7}}}]}], "note_on_the_runs": "A run of rough relaxations has up to four, with the time of all and the steps of the longest.", "run_times": ["rough r²SCAN relaxations of a search, in our DFT code, 6 runs (170 atoms): 84 to 418 s each on 8 vCPUs (AMD EPYC).", "rough r²SCAN bands, with their saddles and descents, in our DFT code, 37 runs (170 atoms): 260 to 2,378 s each on 8 vCPUs (AMD EPYC).", "r²SCAN saddle search and single point, in our DFT code, 5 runs (170 atoms): 301 to 448 s each on 8 vCPUs (AMD EPYC).", "single points in HSE06, DD-PBE0, HISS, with the search for lower states, in our DFT code, 8 runs (170 atoms): 39 to 64 s each on one H200.", "HSE06 saddle search and single point, in our DFT code, 4 runs (170 atoms): 32 to 35 s each on one H200.", "r²SCAN relaxation and single point, in our DFT code, 4 runs (170 atoms): 260 to 282 s each on 8 vCPUs (AMD EPYC).", "HSE06 relaxation and single point, in our DFT code, 4 runs (170 atoms): 20 to 33 s each on one H200.", "the whole cell's rough r²SCAN force constants, by finite differences, in our DFT code, 6 runs (170 atoms): 171 to 206 s each on one H200."]}